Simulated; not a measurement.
{"series": "Core-level shifts of the host's atoms around a guest on a site of Si next to an interstitial F in 4H-SiC", "what_changes": "the guest and the charge, and with them at times the shape or the kind of site", "about": "These values are gathered from the members' own records, and the series may have further members that aren't given here. A pair of members is compared in the methods that have both. The methods disagree on it if two put it in opposite orders, each by more than any stated margin, and it's otherwise too close to tell if one is within that margin. Signs are counted likewise. A percentage is null where the mean size is within the margin. Agreement between methods doesn't show that they're right.", "quantities": [{"quantity": "the C 1s shift of any C that is bonded to H, or else of the defect's own C, or else of the one whose bonds it changes most, or if our count of bonds finds none, of the one within 5.5 Å that has the largest initial-state shift, against its own site in the perfect crystal (or, if it's on none, the mean of the sites), in eV", "methods_and_checks": ["Each is a ΔSCF shift in VASP, with a whole core hole, on r²SCAN's structure in a cell of 160 sites, and is positive for a higher binding energy. A small v is a vacancy. This method missed its lab check: r²SCAN's shifts of hosts' atoms were a mean 56% off those measured for the same bonds at surfaces, at interfaces and in films, mostly too large at charged defects and too small at neutral ones, and its shifts of guests were 89% off. That of Si–H in silicon had the wrong sign, and no metal's line was checked."], "members": [{"member": "Al_Si–F_i(0)", "note": "The C is on or near a site of its own, 1.5 Å from the nearest part of the defect, and has 1 F at 1.46 Å and 3 Si at 1.86 to 1.88 Å. The site of Si that holds Al is of kind 1 of 2, which has 4 C at 1.88 to 1.89 Å in the perfect crystal.", "r²SCAN": 2.11, "HSE06": 2.22, "PBEsol": 1.97}, {"member": "As_Si–F_i(0)", "note": "The C is on or near a site of its own, 2.0 Å from the nearest part of the defect, and has 3 Si at 1.85 to 1.96 Å, 1 As at 1.95 Å and 1 F at 2.26 Å. The site of Si that holds As is of kind 1 of 2, which has 4 C at 1.88 to 1.89 Å in the perfect crystal. Another C's initial-state shift in r²SCAN is the other way, -0.46 eV against this one's +0.70.", "r²SCAN": 0.51, "HSE06": 0.54, "PBEsol": 0.5}, {"member": "B_Si–F_i(0)", "note": "The C is on or near a site of its own, 1.5 Å from the nearest part of the defect, and has 1 F at 1.49 Å and 3 Si at 1.86 to 1.89 Å. The site of Si that holds B is of kind 2 of 2, which has 4 C at 1.89 to 1.90 Å in the perfect crystal.", "r²SCAN": 2.05, "HSE06": 2.2, "PBEsol": 1.92}, {"member": "Be_Si–F_i(-1)", "note": "The C is on or near a site of its own, 1.5 Å from the nearest part of the defect, and has 1 F at 1.46 Å and 3 Si at 1.86 to 1.88 Å. The site of Si that holds Be is of kind 2 of 2, which has 4 C at 1.89 to 1.90 Å in the perfect crystal. Another C's initial-state shift in r²SCAN is the other way, -1.60 eV against this one's +1.39.", "r²SCAN": 1.63, "HSE06": 1.73, "PBEsol": 1.51}, {"member": "Ga_Si–F_i(0)", "note": "The C is on or near a site of its own, 1.5 Å from the nearest part of the defect, and has 1 F at 1.47 Å and 3 Si at 1.87 to 1.88 Å. The site of Si that holds Ga is of kind 2 of 2, which has 4 C at 1.89 to 1.90 Å in the perfect crystal.", "r²SCAN": 2.02, "HSE06": 2.13, "PBEsol": 1.9}, {"member": "Ge_Si–F_i(-1)", "note": "The C is on or near a site of its own, 2.0 Å from the nearest part of the defect, and has 3 Si at 1.83 to 1.93 Å, 1 Ge at 1.98 Å and 1 F at 2.27 Å. The site of Si that holds Ge is of kind 1 of 2, which has 4 C at 1.88 to 1.89 Å in the perfect crystal.", "r²SCAN": -0.57, "HSE06": -0.55, "PBEsol": -0.52}, {"member": "Mg_Si–F_i(-1)", "note": "The C is on or near a site of its own, 1.4 Å from the nearest part of the defect, and has 1 F at 1.44 Å and 3 Si at 1.87 to 1.88 Å. The site of Si that holds F and Mg is of kind 1 of 2, which has 4 C at 1.88 to 1.89 Å in the perfect crystal. Another C's initial-state shift in r²SCAN is the other way, -1.83 eV against this one's +1.37.", "r²SCAN": 1.68, "HSE06": 1.76, "PBEsol": 1.57}, {"member": "P_Si–F_i(0)", "note": "The C is on or near a site of its own, 1.8 Å from the nearest part of the defect, and has 1 P at 1.85 Å, 3 Si at 1.87 to 1.98 Å and 1 F at 2.24 Å. The site of Si that holds P is of kind 1 of 2, which has 4 C at 1.88 to 1.89 Å in the perfect crystal. Another C's initial-state shift in r²SCAN is the other way, -0.46 eV against this one's +0.65.", "r²SCAN": 0.54, "HSE06": 0.57, "PBEsol": 0.52}, {"member": "Sc_Si–F_i(-2)", "note": "The C is on or near a site of its own, 2.1 Å from the nearest part of the defect, and has 3 Si at 1.77 to 1.87 Å, 1 Sc at 2.15 Å and 1 F at 2.25 Å. The site of Si that holds Sc is of kind 1 of 2, which has 4 C at 1.88 to 1.89 Å in the perfect crystal.", "r²SCAN": -2.18, "HSE06": -2.19, "PBEsol": -2.06}, {"member": "Sc_Si–F_i(0)", "note": "The C is on or near a site of its own, 1.4 Å from the nearest part of the defect, and has 1 F at 1.43 Å and 3 Si at 1.87 Å. The site of C that holds C and F is of kind 2 of 2, which has 4 Si at 1.89 Å in the perfect crystal. The site of Si that holds F and Sc is of kind 1 of 2, which has 4 C at 1.88 to 1.89 Å in the perfect crystal. Another C's initial-state shift in r²SCAN is the other way, -1.12 eV against this one's +1.78.", "r²SCAN": 2.18, "HSE06": 2.24, "PBEsol": 2.08}, {"member": "Ti_Si–F_i(+1)", "note": "The C is on or near a site of its own, 1.4 Å from the nearest part of the defect, and has 1 F at 1.45 Å and 3 Si at 1.87 Å. The site of Si that holds F and Ti is of kind 1 of 2, which has 4 C at 1.88 to 1.89 Å in the perfect crystal.", "r²SCAN": 2.57, "HSE06": 2.64, "PBEsol": 2.46}, {"member": "Ti_Si–F_i(-1)", "note": "The C is on or near a site of its own, 2.1 Å from the nearest part of the defect, and has 3 Si at 1.83 to 1.89 Å, 1 Ti at 2.06 Å and 1 F at 2.33 Å. The site of Si that holds Ti is of kind 2 of 2, which has 4 C at 1.89 to 1.90 Å in the perfect crystal.", "r²SCAN": -0.98, "HSE06": -0.96, "PBEsol": -0.91}, {"member": "V_Si–F_i(+2)", "note": "The C is on or near a site of its own, 1.5 Å from the nearest part of the defect, and has 1 F at 1.46 Å and 3 Si at 1.87 Å. The site of Si that holds F is of kind 1 of 2, which has 4 C at 1.88 to 1.89 Å in the perfect crystal.", "r²SCAN": 2.85, "HSE06": 2.95, "PBEsol": 2.71}, {"member": "V_Si–F_i(0)", "note": "The C is on or near a site of its own, 2.0 Å from the nearest part of the defect, and has 3 Si at 1.86 to 1.93 Å, 1 V at 1.97 Å and 1 F at 2.28 Å. The site of Si that holds V is of kind 2 of 2, which has 4 C at 1.89 to 1.90 Å in the perfect crystal.", "r²SCAN": -0.06, "HSE06": 0.02, "PBEsol": -0.05}], "agreement": {"margin": 0.1, "all methods": {"on_each_member's_sign": {"agree": 13, "disagree": 0, "too_close_to_tell": 1}, "on_each_pair's_order": {"agree": 84, "disagree": 0, "too_close_to_tell": 7}}, "HSE06 against r²SCAN": {"on_each_member's_sign": {"agree": 13, "disagree": 0, "too_close_to_tell": 1}, "on_each_pair's_order": {"agree": 84, "disagree": 0, "too_close_to_tell": 7}, "mean_difference": 0.0679, "mean_absolute_difference_as_percent_of_the_mean_size": 4.4, "mean_absolute_difference_in_changes_between_members_as_percent_of_their_mean_size": 3.1}, "PBEsol against r²SCAN": {"on_each_member's_sign": {"agree": 13, "disagree": 0, "too_close_to_tell": 1}, "on_each_pair's_order": {"agree": 85, "disagree": 0, "too_close_to_tell": 6}, "mean_difference": -0.0536, "mean_absolute_difference_as_percent_of_the_mean_size": 5.7, "mean_absolute_difference_in_changes_between_members_as_percent_of_their_mean_size": 5.8}}}]}